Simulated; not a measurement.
{"reaction": "MoO2Cl2 + SiH2I2 → MoO2ClI + SiH2ClI", "what": "Exchange of ligands in the gas: Cl on Mo changes places with I on the Si of SiH2I2.", "about": "One reaction of two uncharged molecules in the gas. The first is a precursor for atomic layer or chemical vapour deposition, a fragment of one or the product of its earlier exchanges, and the other a co-reactant, etchant, by-product or radical that it may meet. Such reactions run where doses overlap, and are only analogues of those on a surface. The reaction was listed by rule, so the same pair may react faster in another way, and its molecules may never have been made. Each is taken as a monomer, though some, such as BH3 and many of Al's, dimerise. Formulas show which atoms are joined, and no multiple bonds.", "method": {"program": "PySCF 2.15.1, in Gaussian basis sets with density fitting. Elements beyond Kr have scalar-relativistic core potentials, and lighter ones no relativity.", "search": "The learned potential OrbMol-v2 searched each molecule's shapes, conformers and spins. It sought the path from random guesses with the bonds half made, and by drawing the free molecules together, and followed each saddle down on both sides. Isomers of one complex are taken to interconvert freely.", "structures": "The lowest few forms of each molecule and the lowest path's saddles were relaxed in ωB97X-D3(BJ), in def2-TZVP with def2-SVP on C and H. So were that path's intermediates, and the reactants' complex and the deepest one where the potential binds them by over 34 kJ/mol, in one whole spin. That functional also gave the harmonic vibrations (by finite differences), the dipoles, the Mayer bond orders and the Hirshfeld charges, whose free atoms are spherical, spin-restricted Hartree–Fock ones.", "energies": "Single points on those structures in def2-TZVPD, with no counterpoise correction. ωB97M-V is the main method, and each molecule has the spin that is lowest in it. Open shells are unrestricted, and so is a singlet saddle, pair's complex or molecule with a partly filled d shell, where ωB97X-D3(BJ) finds that lower. Those states were tested for stability only in that functional, from which the others start. The d⁰ molecules of Cr, Ru and Os were tested too, unless a doubt says otherwise, but are taken as open shells only where all four functionals prefer that by 8 kJ/mol or more, since exact exchange favours it. Other singlet molecules are restricted and untested. r²SCAN has no exact exchange, and usually puts barriers too low. Spin–orbit coupling is left out, but for the levels of free O, OH and halogen atoms, which are from separate first-order PBE0 runs in our DFT code.", "CCSD(T)": "On restricted Hartree–Fock orbitals with a frozen core, in def2-TZVPP, plus MP2's change on going to def2-QZVPP. It isn't extrapolated to a complete basis. Transition metals' outer s and p shells, and the d shells of Ga to Br and In to I, are correlated in these valence bases with no counterpoise correction, which overbinds their saddles and complexes (by up to 26 kJ/mol, or 39%, in a few tests in MP2).", "thermal_terms": "Ideal gases at 1 bar, of rigid rotors with unscaled harmonic vibrations, each in one conformer. The entropy of modes under about 100 cm⁻¹ is damped by Grimme's formula. All the methods share these terms.", "rates": "Transition-state theory from the free reactants over each saddle, with Eckart's tunnelling. That is in series with their meeting, as hard spheres 5 Å across, and with the products' parting, by detailed balance with such a meeting (or for a single product, with its falling apart at kT/h). They're forward rates, in the limit of high pressure, with any complex in a steady state. An error of 10 kJ/mol changes one eightfold at 300 °C. The shared entropies' error can be tenfold too, and isn't in the spread."}, "known_errors": ["Against measurements on small molecules, ωB97M-V missed three of our five marks. Its reaction enthalpies are off by 7 kJ/mol on average (8%) in 27 cases with no transition metal, which passed, and by 20 (24%) in 14 with one, which missed. Its 16 rates of abstraction are off threefold on average, which passed. Its 12 other rates are off twentyfold, and their changes between like cases by 106%, which missed. The worst are its only two of transition metals: Ti(NMe2)4 with NH3 is ten million times too slow, for no known reason, and Fe(CO)4 with H2, which changes spin, 20,000 times too fast. Its 20 activation energies are off by 7 kJ/mol (42%), which missed. In that order CCSD(T), which lacks that Ti case, is off by 6%, 16%, elevenfold, eightfold and 21%. Four more cases have no calculated rate. Nearly all the rates are of silanes and germanes, and none is of Mo, W, Ru, Rh or Ir, nor of an exchange between centres, a silylation, an addition to an oxo or a transfer of O.", "In 47 random cases with a rate, most of them small, a separate search from other random starts gave one over ten times higher in 1 (2%), by 300,000 times, and over ten times lower in 2.", "DFT refines only the potential's lowest saddle for a stage, unless that fails. "], "molecules": {"MoO2Cl2": {"spin": "singlet", "reacting_bonds": ["Mo–Cl 2.24 Å, order 1.00"], "charges_e": ["Mo +0.89"], "dipole_D": 1.02, "symmetry_number": 2}, "SiH2I2": {"spin": "singlet", "reacting_bonds": ["Si–I 2.41 Å, order 1.18"], "charges_e": ["Si +0.24"], "dipole_D": 0.84, "symmetry_number": 2}, "MoO2ClI": {"spin": "singlet", "reacting_bonds": ["Mo–I 2.57 Å, order 1.12"], "charges_e": ["Mo +0.82"], "dipole_D": 1.51, "symmetry_number": 1}, "SiH2ClI": {"spin": "singlet", "reacting_bonds": ["Si–Cl 2.04 Å, order 1.18"], "charges_e": ["Si +0.30"], "dipole_D": 1.06, "symmetry_number": 1}}, "reaction_enthalpy_at_298_K_kJ_mol": {"ωB97M-V": -13.3, "PW6B95-D3(BJ)": -15.0, "PBE0-D3(BJ)": -12.3, "r²SCAN-D4": -13.0, "CCSD(T)": -18.1, "range": "5.8 kJ/mol, 40% of their mean size", "signs": "agree"}, "of_which_zero_point_kJ_mol": 0.5, "reaction_entropy_at_298_K_J_mol_K": 11.8, "ωB97M-V_reaction_free_energy_at_1_bar_kJ_mol": {"100 °C": -17.7, "200 °C": -18.9, "300 °C": -20.1, "400 °C": -21.3}, "paths": [{"whole_spin": "singlet", "tries": 192, "path": "The lowest found. A lower one may exist.", "stages": [{"saddle_between": "the reactants' complex and the products' complex, by descents in DFT", "imaginary_mode_cm-1": "110i", "enthalpy_over_the_free_reactants_at_298_K_kJ_mol": {"ωB97M-V": 92.8, "PW6B95-D3(BJ)": 81.3, "PBE0-D3(BJ)": 82.1, "r²SCAN-D4": 92.0, "CCSD(T)": 83.9, "range": "11.5 kJ/mol, 13% of their mean size", "signs": "agree"}, "of_which_zero_point_kJ_mol": 2.9, "entropy_at_298_K_J_mol_K": -179.6, "parting": ["Mo–Cl 2.57 Å, order 0.52", "Si–I 2.71 Å, order 0.63"], "forming": ["Mo–I 2.72 Å, order 0.78", "Si–Cl 2.29 Å, order 0.69"], "charge_on_the_first_reactants_atoms_e": -0.07, "structure_Å": "Mo 0.00 0.00 0.00; Cl 0.41 0.58 2.16; Cl -1.92 1.66 0.38; O 0.45 -1.60 0.01; O 1.10 0.80 -0.94; I -1.91 -0.62 -1.84; Si -3.06 1.82 -1.61; H -3.92 2.76 -0.86; H -2.04 2.49 -2.42; I -4.85 0.97 -3.08"}]}], "rates": {"°C": [100, 200, 300, 400], "log10_rate_constant_cm3_per_molecule_and_s": {"ωB97M-V": [-28.9, -26.0, -24.1, -22.8], "PW6B95-D3(BJ)": [-27.3, -24.8, -23.1, -21.9], "PBE0-D3(BJ)": [-27.4, -24.8, -23.2, -22.0], "r²SCAN-D4": [-28.8, -25.9, -24.1, -22.7], "CCSD(T)": [-27.6, -25.0, -23.3, -22.1], "range": [1.6, 1.2, 1.0, 0.9]}, "ωB97M-V_log10_chance_per_collision": [-19.2, -16.4, -14.5, -13.2], "ωB97M-V_limited_at_300_°C_by": "a saddle", "ωB97M-V_tunnelling_factor_at_the_highest_saddle": [1.0, 1.0, 1.0, 1.0]}, "run_times": ["search over shapes, conformers and spins, with the learned potential OrbMol-v2, 4 runs (5 atoms): 13 to 24 s each on 4 vCPUs (AMD EPYC).", "ωB97X-D3(BJ) relaxations and vibrations, and single points in four functionals, in PySCF, 2 runs (5 atoms): 182 to 254 s each on 8 vCPUs (AMD EPYC, Intel Xeon).", "ωB97X-D3(BJ) relaxations and vibrations, and single points in four functionals, in PySCF, 2 runs (5 atoms): 95 to 118 s each on 4 vCPUs (AMD EPYC).", "search for a reaction's path, with the learned potential OrbMol-v2, 2 runs (10 atoms): 240 to 386 s each on 16 vCPUs (AMD EPYC).", "ωB97X-D3(BJ) saddle search and vibrations, and single points in four functionals, in PySCF (10 atoms): 2,447 s on 16 vCPUs (AMD EPYC).", "CCSD(T) in a triple-zeta basis, and MP2 in that and a quadruple-zeta one, in PySCF (10 atoms): 4,440 s on 32 vCPUs (AMD EPYC).", "CCSD(T) in a triple-zeta basis, and MP2 in that and a quadruple-zeta one, in PySCF, 3 runs (5 atoms): 122 to 603 s each on 8 vCPUs (AMD EPYC).", "CCSD(T) in a triple-zeta basis, and MP2 in that and a quadruple-zeta one, in PySCF (5 atoms): 82 s on 4 vCPUs (AMD EPYC)."]}